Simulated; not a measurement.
{"material": "amorphous Si₇₇Al₂₃ oxynitride with 14% N", "family": "silicate, aluminate and oxynitride glasses", "design": {"Al": 23, "Mg": 0, "Sr": 0, "La": 0, "Y": 0, "Sc": 0, "Ta": 0, "Ti": 0, "nitrogen": 14}, "nominal_atomic_percent": {"Si": 27.88, "Al": 8.33, "O": 54.86, "N": 8.93}, "method": "One small cell of this glass, which a learned potential quenched from the melt. r²SCAN in the DFT code relaxed the atoms without spin, in a cell whose volume the potential had set, and HSE06 was run on the result. A gap lies between a cell's highest filled and lowest empty levels at Γ, so tail and defect states count. The formation energy is from the elements' crystals and O₂ and N₂ molecules, with no correction. The quench is many orders of magnitude faster than any real melt's, and the glass has no hydrogen or pores, so a deposited film may be denser or lighter. This composition may crystallise, unmix or lose nitrogen when it is really melted.", "check_against_measurements": "None of these values has been checked against measurements.", "atoms_in_the_cell": {"Al": 7, "N": 7, "O": 44, "Si": 22}, "shows_crystalline_order": false, "formation_energy_ev_per_atom": -2.646, "r2scan_gap_ev": 3.998, "hse06_gap_ev": 4.99, "relaxation": {"converged": true, "steps": 5, "energy_change_ev": -0.08, "largest_force_left_ev_per_angstrom": 0.056}, "structure_from_the_learned_potential": {"cubic_cell_side_angstrom": 10.284, "positions_angstrom": {"Al": [[3.591, 7.281, 1.482], [7.003, 7.826, 5.976], [6.233, 1.677, 4.309], [9.598, 9.602, 7.733], [7.249, 7.464, 3.298], [9.924, 8.76, 4.744], [9.178, 2.664, 0.338]], "N": [[2.622, 1.367, 2.504], [3.75, 9.161, 1.318], [2.158, 1.298, 0.088], [10.27, 2.593, 9.087], [5.234, 7.229, 0.487], [6.191, 10.234, 0.316], [4.397, 2.153, 4.627]], "O": [[10.192, 8.416, 8.835], [2.699, 3.112, 8.495], [8.817, 1.114, 7.403], [5.05, 2.345, 9.522], [0.266, 5.872, 2.048], [4.831, 3.587, 7.096], [7.67, 1.984, 10.091], [3.397, 7.061, 5.713], [1.425, 6.812, 7.409], [0.844, 7.517, 4.822], [6.959, 0.534, 5.401], [6.846, 1.177, 2.758], [4.497, 4.851, 9.43], [0.405, 5.78, 9.699], [8.043, 6.077, 2.745], [2.947, 9.136, 7.152], [5.497, 8.624, 6.433], [6.815, 5.911, 8.984], [1.121, 9.588, 1.507], [1.483, 0.895, 7.702], [8.896, 3.982, 1.394], [6.584, 8.791, 2.228], [5.87, 7.157, 4.365], [4.397, 7.095, 8.216], [9.199, 6.243, 7.733], [4.476, 4.911, 4.869], [0.036, 1.746, 1.631], [3.612, 6.727, 3.112], [8.124, 3.856, 7.786], [2.386, 0.423, 5.116], [7.98, 9.11, 7.112], [7.062, 6.145, 6.453], [2.487, 6.331, 0.663], [8.734, 10.053, 1.371], [9.729, 4.293, 3.952], [1.643, 2.804, 4.379], [8.233, 8.155, 4.646], [10.009, 10.098, 3.661], [6.595, 3.25, 5.039], [10.185, 3.131, 6.313], [0.333, 9.537, 6.283], [1.606, 3.86, 1.101], [6.312, 0.764, 8.038], [1.532, 5.073, 5.463]], "Si": [[4.28, 3.473, 8.619], [4.423, 6.425, 4.419], [1.876, 10.167, 6.521], [7.351, 0.371, 6.906], [1.67, 6.615, 5.828], [7.77, 5.481, 7.723], [6.303, 1.323, 9.575], [1.193, 5.457, 0.805], [4.126, 8.055, 6.975], [9.351, 2.769, 7.655], [5.26, 6.286, 9.369], [1.599, 1.992, 8.921], [1.672, 2.293, 1.415], [0.579, 3.83, 5.009], [5.055, 3.518, 5.466], [9.237, 5.031, 2.552], [10.137, 0.104, 2.107], [7.181, 0.028, 1.727], [2.843, 1.705, 4.179], [0.193, 6.843, 8.5], [2.581, 0.069, 1.29], [5.357, 8.859, 0.865]]}}, "structure_relaxed_by_dft": {"cubic_cell_side_angstrom": 10.284, "positions_angstrom": {"Al": [[3.582, 7.27, 1.484], [6.988, 7.812, 5.964], [6.246, 1.698, 4.303], [9.588, 9.61, 7.725], [7.243, 7.463, 3.293], [9.941, 8.752, 4.726], [9.166, 2.678, 0.345]], "N": [[2.606, 1.366, 2.523], [3.757, 9.156, 1.348], [2.191, 1.319, 0.106], [10.273, 2.605, 9.09], [5.216, 7.216, 0.488], [6.182, 10.245, 0.318], [4.415, 2.156, 4.633]], "O": [[10.179, 8.43, 8.834], [2.696, 3.092, 8.451], [8.808, 1.108, 7.418], [5.027, 2.339, 9.525], [0.273, 5.901, 2.062], [4.87, 3.575, 7.104], [7.664, 1.994, 10.083], [3.403, 7.039, 5.717], [1.406, 6.82, 7.416], [0.862, 7.505, 4.814], [6.959, 0.537, 5.397], [6.864, 1.183, 2.754], [4.466, 4.846, 9.423], [0.376, 5.79, 9.704], [8.044, 6.081, 2.752], [2.944, 9.119, 7.156], [5.483, 8.63, 6.419], [6.809, 5.882, 8.982], [1.124, 9.589, 1.474], [1.463, 0.857, 7.738], [8.902, 4.002, 1.389], [6.585, 8.796, 2.212], [5.866, 7.169, 4.362], [4.426, 7.097, 8.215], [9.179, 6.266, 7.724], [4.514, 4.896, 4.863], [0.039, 1.755, 1.63], [3.608, 6.697, 3.111], [8.13, 3.858, 7.78], [2.39, 0.429, 5.14], [7.965, 9.117, 7.118], [7.045, 6.136, 6.447], [2.474, 6.352, 0.632], [8.743, 10.058, 1.362], [9.737, 4.292, 3.948], [1.657, 2.816, 4.388], [8.235, 8.159, 4.641], [10.034, 10.085, 3.638], [6.626, 3.24, 5.073], [10.18, 3.119, 6.308], [0.327, 9.526, 6.275], [1.589, 3.875, 1.088], [6.303, 0.787, 8.03], [1.515, 5.065, 5.495]], "Si": [[4.278, 3.463, 8.607], [4.432, 6.406, 4.411], [1.87, 10.153, 6.529], [7.338, 0.368, 6.901], [1.672, 6.607, 5.84], [7.759, 5.48, 7.718], [6.291, 1.334, 9.569], [1.183, 5.479, 0.801], [4.13, 8.037, 6.97], [9.352, 2.774, 7.654], [5.264, 6.262, 9.372], [1.604, 1.983, 8.937], [1.682, 2.311, 1.427], [0.578, 3.83, 5.009], [5.087, 3.506, 5.477], [9.248, 5.044, 2.556], [10.151, 0.112, 2.089], [7.186, 0.036, 1.719], [2.852, 1.715, 4.198], [0.171, 6.855, 8.505], [2.591, 0.072, 1.309], [5.357, 8.854, 0.863]]}}, "run_times": ["a learned potential's quench at 7 K/ps in LAMMPS, 4 melts to a run, 4 runs (398 to 403 atoms): 3,475 to 3,708 s each on 4 vCPUs (AMD EPYC).", "a learned potential's quench of 6 small cells in LAMMPS (80 atoms): 283 s on 4 vCPUs (AMD EPYC).", "r²SCAN relaxation, 6 runs (80 atoms): 30 to 37 s each on 16 vCPUs (AMD EPYC, Intel Xeon).", "r²SCAN single point, 6 runs (80 atoms): 8 to 15 s each on 16 vCPUs (AMD EPYC, Intel Xeon).", "HSE06 single point, 6 runs (80 atoms): 18 to 23 s each on 16 vCPUs (AMD EPYC, Intel Xeon)."]}